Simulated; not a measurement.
{"material": "Cmc2₁ MoP₂(111) on R-3m RbLaSe₂(0001)", "family": "metals on semiconductors and insulators", "design": {"substrate": "RbLaSe2", "film": "MoP2", "fit": 1}, "method": "One abrupt interface between two stoichiometric slabs in vacuum, at 0 K, with the film strained to the substrate. Indices are on the axes of each space group's standard setting. Each crystal was relaxed beforehand in r²SCAN+rVV10 in VASP. The learned potential PET-MAD ranked its faces and endings, and with D3 chose the arrangement, and but for magnetic metals and some other magnets set the film's thinning and inner displacements and each slab's far face, which DFT holds as they are. r²SCAN+rVV10 in our DFT code (PAW, 480 eV, dipole correction) relaxed up to 6 Å on each side of the interface, and the same atoms of each slab alone, for up to three pairs of endings. The values are those of the pair with the highest work of separation less the cost of its two cuts, which is the potential's less what the bare slabs gain in DFT. Band edges are those of the unstrained bulk crystals in HSE06, plus any spin–orbit shift from r²SCAN in VASP, lined up by the atoms' potentials in each slab's middle, and followed to the interface along any field there.", "check_against_measurements": {"summary": "The barriers were compared with published measurements on 249 pairs, whatever face was measured and with a pair's two barriers related by its measured gap, and were 0.45 eV off for electrons and 0.53 for holes (root mean square), with the largest misses on wide gaps. Their differences between two substrates under one metal beat predicting none, though for electrons only narrowly without the gaps of over 5 eV, but those between two metals on one substrate didn't: they were 0.44 eV off against 0.38, though 70% of those measured at 0.2 eV or more had the right sign. The works were compared with those of 62 pairs, mostly from liquid drops on ceramics or glass and then raised by 28% (the median by which the solid metals' calculated surface energies exceed their liquids' measured surface tensions), and were 0.76 J/m² too high on average, most of all on nitrides, SiC and diamond, and their differences were worse than predicting none (1.04 against 0.54 J/m²). The dipole is unchecked. Where two metals' barriers were calculated to differ by 0.65 eV or more, the measured difference was typically a third of that, so a ranking of metals is the calculation's, and may not hold in real contacts. The 25 electron barriers that were calculated at 0.6 eV or less, with 1.5 eV or more for holes, were 0.5 eV too low on average. About a fifth of the library was added after this comparison: most of its magnets, ordered alloys and semimetals, every crystal of over 24 atoms, and those with Pr, Nd or a noble gas. Eleven electron barriers with those metals, seven of them Cr's, were then 0.77 eV off, or 0.43 without Cr on BN, which was 2.2 eV too low. Three more were stopped unfinished.", "properties": {"electron barrier": {"bar": "missed, with an error in a change of substrate of 0.63 eV, against a bar of 0.40 and 1.31 for predicting no change", "least_change_taken_as_resolved": "0.65 eV"}, "hole barrier": {"bar": "missed, with an error in a change of substrate of 0.80 eV, against a bar of 0.40 and 1.71 for predicting no change", "least_change_taken_as_resolved": "0.8 eV"}}, "failed": {"a barrier's change between two metals on one substrate": "an error of 0.44 eV, against a bar of 0.40 and 0.38 for predicting no change", "work of separation": "an error in a change of 1.04 J/m², against a bar of 0.45 and 0.54 for predicting no change"}}, "known_limit": "Against measurements of liquid metals on crystals with a gap, this method's works of separation did worse than predicting no change. They are those of ideal, clean faces, and can be many times the measured ones, above all on diamond, SiC and nitrides. Our DFT code often warns that a k-mesh, which is shifted off Γ, lacks the crystal's symmetry. For 107 bulk crystals with that warning, the HSE06 gaps were within 0.1 eV of VASP's. Its effect on the slabs is untested.", "warnings": ["RbLaSe₂'s bare levels, and so the dipole, are those of its partly filled plane, and may be far from a real surface's.", "Nothing tests whether the two crystals would react, or whether this interface could be grown. Other faces, endings or oxygen contents can give very different values."], "caution": "Some of these results are doubtful; see the notes after them.", "substrate": {"formula": "RbLaSe2", "space_group": "R-3m", "lattice_lengths_A": [4.443, 4.443, 23.658], "face": "(0001)", "cells_in_the_ending": 2, "outer_planes_before_relaxing": "Rb, Se₂ at 2.3 Å", "hse06_gap_eV": 2.87, "r2scan_rvv10_gap_without_spin_orbit_coupling_eV": 2.58, "spin_orbit_coupling_included": true, "bare_ionisation_energy_eV": 2.55, "bare_electron_affinity_eV": -0.32}, "film": {"formula": "MoP2", "space_group": "Cmc2_1", "lattice_lengths_A": [3.156, 11.183, 4.99], "face": "(111)", "cells_in_the_ending": 1, "outer_planes_before_relaxing": "MoP₂, P at 0.5 Å, Mo at 1.0 Å, P at 1.4 Å", "note": "The lattice lengths are the unstrained crystal's, and the bare levels the strained film's.", "bare_work_function_eV": 4.86}, "fit": "2 cells of MoP₂(111) on 4 of RbLaSe₂(0001), with [11-2] along [1-100], in 68.4 Å² and 108 atoms; the film is strained by +1.2% and −0.5% in the plane and −0.1% along its normal", "values": {"electron_barrier_eV": 2.72, "hole_barrier_eV": 0.15, "work_of_separation_J_per_m2": 0.31, "shortest_distance_across_A": 3.35, "interface_dipole_eV": 2.46}, "standard_errors": {"electron_barrier_eV": 0.2, "hole_barrier_eV": 0.2, "interface_dipole_eV": 0.2}, "definitions": {"electron_barrier_eV": "The substrate's conduction edge less the Fermi level.", "hole_barrier_eV": "The Fermi level less the substrate's valence edge.", "work_of_separation_J_per_m2": "The energy to part the interface into two relaxed slabs, with the film still strained.", "shortest_distance_across_A": "The shortest distance between an atom of the substrate and one of the film.", "interface_dipole_eV": "How far joining raises the film's levels against the substrate's, from where a common vacuum level puts them.", "standard_errors": "Rough allowances for tied endings, a field in a slab, charge in r²SCAN's bands or a semimetal's gap on the k-mesh. They aren't statistical, and leave out the method's own error."}, "search": ["the learned potential PET-MAD, with D3's dispersion, relaxed 32 placings, and has a work of separation of 0.45 J/m² for this one", "RbLaSe₂(0001) is made neutral by a partly filled outer plane, and ends, before relaxing and in 2 cells of its face, in Rb, Se₂ at 2.3 Å", "MoP₂ ends, before relaxing and in one cell of its face, in MoP₂, P at 0.5 Å, Mo at 1.0 Å, P at 1.4 Å"], "other_endings": [], "bonding": "shortest distance across 3.35 Å (P–Rb, the film's atom first); contacts within 1.17 times their covalent radii and 0.7 Å of both atoms' shortest: P–Rb 5.8 per nm² at 3.35–3.62 Å, Mo–Rb 1.5 per nm² at 4.18 Å", "structure": {"cell_A": [[-6.664, -3.848, 0.0], [4.443, -7.695, 0.0], [0.0, 0.0, 51.2]], "symbols": "Rb Se Se La La Se Se Rb Rb Se Se La La Se Se Rb Rb Se Se La La Se Se Rb Rb Se Se La La Se Se Rb Rb Se Se La La Se Se Rb Rb Se Se La La Se Se Rb P Mo P P Mo P P Mo P P Mo P P Mo P P Mo P P Mo P P Mo P P Mo P P Mo P P Mo P P Mo P P Mo P P Mo P P Mo P P Mo P P Mo P P Mo P P Mo P P Mo P", "substrate_atoms": 48, "positions_from_the_learned_potential_A": [[-2.25, -3.87, 6.86], [-4.44, -5.13, 8.9], [2.21, -8.98, 8.86], [0.02, -2.55, 10.46], [-0.02, -10.27, 10.5], [-2.22, -3.85, 12.09], [-0.0, -0.0, 12.09], [-2.22, -1.28, 14.42], [-4.44, -5.13, 14.42], [-4.44, -2.57, 16.75], [-0.0, -2.57, 16.75], [-0.0, -0.0, 18.36], [-2.22, -3.85, 18.36], [-2.22, -1.28, 19.98], [-4.44, -5.13, 19.98], [-0.0, -2.57, 22.3], [-4.44, -2.57, 22.3], [-2.25, -3.87, 24.53], [-6.64, -3.84, 24.55], [-4.47, -5.15, 26.26], [-2.2, -1.28, 26.14], [-0.04, -2.59, 27.71], [-4.41, -2.56, 27.75], [-2.2, -3.86, 29.97], [-0.03, -7.72, 6.86], [-2.22, -8.98, 8.9], [-0.01, -5.13, 8.86], [2.24, -6.4, 10.46], [-2.25, -6.43, 10.5], [-0.0, -7.7, 12.09], [2.22, -3.85, 12.09], [-0.0, -5.13, 14.42], [-2.22, -8.98, 14.42], [-2.22, -6.41, 16.75], [2.22, -6.41, 16.75], [2.22, -3.85, 18.36], [-0.0, -7.7, 18.36], [-0.0, -5.13, 19.98], [-2.22, -8.98, 19.98], [2.22, -6.41, 22.3], [-2.22, -6.41, 22.3], [-0.02, -7.71, 24.52], [-4.42, -7.68, 24.55], [-2.23, -8.99, 26.22], [0.01, -5.12, 26.14], [2.22, -6.41, 27.65], [-2.2, -6.4, 27.76], [0.12, -7.66, 29.79], [-3.62, -7.49, 44.34], [-1.45, -8.01, 43.8], [-0.66, -10.31, 43.53], [0.95, -7.66, 43.46], [2.53, -5.68, 43.13], [-1.41, -5.66, 43.09], [-2.31, -8.5, 41.74], [0.06, -9.13, 41.42], [1.75, -5.72, 40.89], [-3.18, -6.87, 40.63], [-2.7, -10.69, 40.62], [-0.04, -6.84, 40.42], [-0.93, -9.67, 39.22], [2.55, -4.51, 38.86], [-2.4, -4.95, 38.29], [-1.79, -8.05, 38.07], [-0.21, -6.06, 38.05], [-4.21, -6.05, 37.82], [-3.99, -3.12, 36.64], [-2.74, -9.51, 36.27], [-1.03, -6.09, 35.72], [-0.39, -9.2, 35.48], [1.16, -7.2, 35.47], [-2.84, -7.22, 35.27], [2.98, -6.19, 33.93], [-1.31, -10.6, 33.75], [0.37, -7.2, 33.09], [2.08, -4.43, 33.01], [-3.03, -6.53, 33.08], [-1.48, -8.36, 32.79], [-2.51, -1.71, 44.34], [-0.34, -2.24, 43.8], [0.45, -4.54, 43.53], [-4.6, -5.73, 43.46], [-3.02, -3.76, 43.13], [4.15, -7.59, 43.09], [-1.2, -2.73, 41.74], [1.17, -3.36, 41.42], [-3.81, -3.8, 40.89], [2.37, -8.79, 40.63], [-1.59, -4.92, 40.62], [-5.6, -4.91, 40.42], [0.18, -3.9, 39.22], [-3.0, -2.59, 38.86], [3.15, -6.87, 38.29], [-0.68, -2.28, 38.07], [-5.77, -4.14, 38.05], [1.34, -7.98, 37.82], [1.56, -5.04, 36.64], [-1.63, -3.73, 36.27], [0.08, -0.32, 35.71], [0.72, -3.42, 35.47], [-4.39, -5.27, 35.46], [-1.73, -1.45, 35.28], [-2.57, -4.28, 33.93], [-0.2, -4.81, 33.75], [-5.15, -5.27, 33.02], [-3.46, -2.5, 33.01], [2.53, -8.45, 33.09], [-0.35, -2.57, 32.77]], "relaxed_positions_A": [[-2.25, -3.87, 6.86], [-4.44, -5.13, 8.9], [2.21, -8.98, 8.86], [0.02, -2.55, 10.46], [-0.02, -10.27, 10.5], [-2.22, -3.85, 12.09], [0.0, 0.0, 12.09], [-2.22, -1.28, 14.42], [-4.44, -5.13, 14.42], [-4.44, -2.57, 16.75], [0.0, -2.57, 16.75], [0.0, 0.0, 18.36], [-2.22, -3.85, 18.36], [-2.22, -1.28, 19.98], [-4.44, -5.13, 19.98], [0.0, -2.57, 22.3], [-4.44, -2.57, 22.3], [-2.24, -3.87, 24.59], [-6.64, -3.84, 24.59], [-4.46, -5.15, 26.26], [-2.2, -1.29, 26.18], [-0.03, -2.58, 27.79], [-4.41, -2.58, 27.79], [-2.22, -3.86, 29.98], [-0.03, -7.72, 6.86], [-2.22, -8.98, 8.9], [-0.01, -5.13, 8.86], [2.24, -6.4, 10.46], [-2.25, -6.43, 10.5], [0.0, -7.7, 12.09], [2.22, -3.85, 12.09], [0.0, -5.13, 14.42], [-2.22, -8.98, 14.42], [-2.22, -6.41, 16.75], [2.22, -6.41, 16.75], [2.22, -3.85, 18.36], [0.0, -7.7, 18.36], [0.0, -5.13, 19.98], [-2.22, -8.98, 19.98], [2.22, -6.41, 22.3], [-2.22, -6.41, 22.3], [-0.01, -7.7, 24.59], [-4.42, -7.69, 24.6], [-2.22, -8.99, 26.25], [0.02, -5.12, 26.2], [2.23, -6.43, 27.75], [-2.2, -6.4, 27.82], [0.07, -7.71, 29.82], [-3.62, -7.48, 44.39], [-1.45, -8.0, 43.84], [-0.67, -10.31, 43.57], [0.95, -7.65, 43.51], [2.53, -5.68, 43.17], [-1.41, -5.66, 43.13], [-2.32, -8.49, 41.78], [0.06, -9.12, 41.46], [1.75, -5.71, 40.94], [-3.18, -6.86, 40.67], [-2.7, -10.68, 40.67], [-0.05, -6.83, 40.46], [-0.93, -9.66, 39.26], [2.55, -4.51, 38.9], [-2.41, -4.94, 38.33], [-1.79, -8.04, 38.12], [-0.22, -6.06, 38.09], [-4.21, -6.04, 37.87], [-4.0, -3.1, 36.68], [-2.75, -9.5, 36.32], [-1.04, -6.07, 35.75], [-0.42, -9.17, 35.54], [1.14, -7.16, 35.51], [-2.85, -7.19, 35.32], [2.98, -6.22, 33.94], [-1.33, -10.59, 33.77], [0.38, -7.2, 33.12], [2.09, -4.42, 33.06], [-3.03, -6.53, 33.09], [-1.45, -8.36, 32.79], [-2.51, -1.71, 44.39], [-0.34, -2.23, 43.84], [0.44, -4.53, 43.57], [-4.6, -5.72, 43.51], [-3.02, -3.75, 43.17], [4.15, -7.58, 43.13], [-1.21, -2.72, 41.78], [1.17, -3.35, 41.46], [-3.81, -3.79, 40.94], [2.37, -8.79, 40.67], [-1.59, -4.91, 40.67], [-5.6, -4.91, 40.46], [0.18, -3.89, 39.26], [-3.01, -2.58, 38.9], [3.15, -6.86, 38.33], [-0.68, -2.27, 38.12], [-5.77, -4.13, 38.09], [1.34, -7.97, 37.87], [1.56, -5.02, 36.67], [-1.64, -3.73, 36.32], [0.07, -0.3, 35.74], [0.69, -3.39, 35.53], [-4.41, -5.24, 35.5], [-1.74, -1.43, 35.32], [-2.57, -4.3, 33.93], [-0.22, -4.81, 33.76], [-5.15, -5.28, 33.06], [-3.46, -2.49, 33.08], [2.53, -8.44, 33.09], [-0.32, -2.57, 32.76]], "largest_force_eV_per_A": 0.067}, "notes_on_the_results": {"warnings": ["The Fermi level has reached r²SCAN's own valence band, whose carriers hold it back, so the barriers are less sure. The edges are read just behind the relaxed atoms."]}, "run_times": ["structure search with the learned potential PET-MAD and D3 (108 atoms): 177 s on 16 vCPUs (AMD EPYC).", "r²SCAN+rVV10 potentials and edges of a bulk crystal in our DFT code (4 atoms): 5 s on 16 vCPUs (AMD EPYC).", "HSE06 band edges of a bulk crystal in our DFT code (4 atoms): 10 s on 16 vCPUs (AMD EPYC).", "r²SCAN+rVV10 relaxation of a slab in our DFT code, 3 runs (48 to 108 atoms): 53 to 319 s each on 16 vCPUs (Intel Xeon).", "r²SCAN+rVV10 single point of a slab in our DFT code, 3 runs (48 to 108 atoms): 27 to 317 s each on 16 vCPUs (AMD EPYC)."]}